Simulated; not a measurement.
{"interface": "coincidence interface of tetragonal WSi2(110) with Ti-terminated TiN(111)", "series": ["Clean interfaces of tetragonal WSi2(110) with liners and caps", "Clean interfaces of conductors with Ti-terminated TiN(111)"], "method": "Plane-wave PAW r²SCAN in our DFT code, at 0 K, with a smooth cutoff centred on 510 eV. The cell is a superlattice of 135 atoms and 71 Å², with no vacuum. The wire, WSi2, has its own lattice, and its partner is strained to fit. The atoms and the period were relaxed with 3×3 k-points in the plane and 0.25 eV of Gaussian smearing. The works are from single points with 5×5 k-points and 0.2 eV, extrapolated to no smearing, each with a search for lower electronic states, magnetic ones included. The superlattice's k-points are staggered along z on purpose, for which our DFT code can warn of an asymmetric mesh. A parted cell has 13 Å of vacuum and a dipole correction, and was shaken and relaxed, with the atoms at the superlattice's second interface held. No reconstruction of a bare face was searched for. r²SCAN+rVV10, PBEsol and RPBE are single points on those structures, scaled to their own volumes of WSi2.", "search": "The learned potentials PET-MAD-XS and PET-MAD proposed forms of a slab, in three independent searches. They made 84 relaxations and 176 short anneals, over translations of one crystal and over the number of WSi2 formula units at the interface. DFT's low forms then had 8 anneals of 20 ps on another learned potential. The orientation and the partner's termination were chosen, and not searched. The interface was kept sharp, so mixing and reaction weren't tried. The wire's termination was chosen too, and it kept its formula, though a real interface may be richer in one of its elements. r²SCAN relaxed 6 of the forms. The lowest (on the finer mesh, where several were close), or a more symmetric one within 0.03 eV of it, was closed into the superlattice, whose second interface is as cut. That was relaxed again when shaken. Nothing there was over 0.05 eV lower.", "known_errors": "On the same structures of nine interfaces with small repeats and no magnetic metal, two of them with compound wires, VASP's r²SCAN (with rVV10 for one), on other k-points, gave works of separation within 0.05 J/m², and within 1.4%, of our DFT code's. In 12 interfaces with elemental wires that were drawn at random, and in five on SiO2, further anneals of twice the length, from another seed, found no form over 0.05 eV lower. No conductor's thickness was tested. A real liner is often amorphous, off its formula, oxidised or mixed with the wire, and a small cell has no widely spaced misfit dislocations.", "lab_check": "This sort missed its lab check, of works of adhesion. Differences between pairs were off by 1.35 J/m², or 143% of their measured size. Ours was the weakest of the one to three interfaces that we calculated for a pair. Those are at 0 K, and their bare faces can be far more reactive than real ones, while most measurements were made hot.", "doubts": ["Some of these results are doubtful; see the notes after them."], "works": {"about": "The work of adhesion parts the two materials, and leaves a perfect face of WSi2. It's also the work of separation. The last work parts the wire itself, and leaves its 12 nearest atoms in the cell on the partner, in the nearest minimum.", "work_of_adhesion_J_m2": {"r²SCAN": 4.49, "r²SCAN+rVV10": 5.02, "PBEsol": 4.66, "RPBE": 3.92}, "work_of_parting_within_the_wire_J_m2": {"r²SCAN": 4.3, "r²SCAN+rVV10": 4.88, "PBEsol": 4.66, "RPBE": 3.77}, "weaker_cut_by_the_works_of_separation_and_of_parting": {"within the wire": ["r²SCAN", "r²SCAN+rVV10", "RPBE"], "neither, within 0.05 J/m²": ["PBEsol"]}}, "r²SCAN": {"surface_cells_of_wire_and_partner": [4, 9], "angle_between_their_shortest_lattice_vectors_deg": 0.2, "wire_strain_percent": 0, "partner_principal_strains_percent": [1.2, 0.4], "wire_thickness_A": 13.6, "partner_thickness_A": 9.6, "wire_atoms_in_a_full_layer": 12, "wire_atoms_added_at_the_interface": 0, "wires_outer_layers": [{"atoms": 12, "spacing_from_the_partners_first_layer_A": 2.34}], "pairs_across_the_interface": {"Si-N": {"shortest_A": 3.49}, "Si-Ti": {"shortest_A": 2.46, "within_3.25_A": {"pairs_per_nm2": 19.7, "mean_A": 2.66}}, "W-N": {"shortest_A": 3.62}, "W-Ti": {"shortest_A": 2.55, "within_3.86_A": {"pairs_per_nm2": 26.8, "mean_A": 3.32}}}, "layers": {"the wire's first layer": {"Si": {"atoms": 8, "bader_charge_e": -0.41, "range_of_heights_A": 0.33}, "W": {"atoms": 4, "bader_charge_e": -0.32, "range_of_heights_A": 0.08}}, "the partner's first layer": {"Ti": {"atoms": 9, "bader_charge_e": 1.44, "range_of_heights_A": 0.33}}, "the wire's middle": {"Si": {"atoms": 16, "bader_charge_e": -0.05}, "W": {"atoms": 8, "bader_charge_e": 0.1}}, "the partner's middle": {"N": {"atoms": 9, "bader_charge_e": -1.81}, "Ti": {"atoms": 18, "bader_charge_e": 1.82}}}, "work_functions_of_the_bare_faces_eV": {"wire": 4.22, "partner, as strained": 4.53}, "sum_of_the_sizes_of_the_atoms_moments_muB": {"joined": 0.0, "parted between the materials": 7.5, "parted within the wire": 0.0}, "with_more_or_fewer_of_the_wires_atoms": {"about": "These are on the relaxations' mesh, with atoms taken from or given to bulk WSi2. The search's slabs have only about 8 Å of the wire, with a free face, and could slide and rebuild.", "lowest_slab_found_by_atoms_added_eV": {"-3": 3.3, "0": 0.0, "+3": 6.76, "+12": 0.55}}}, "structure": {"about": "The superlattice's repeat, relaxed in r²SCAN, in Å. The interface is at z = 11.61, with the wire below it, and x is the wire's [-111].", "cell": [[9.029, 0.0, 0.0], [4.46, 7.851, 0.0], [1.113, 0.648, 23.214]], "atoms": ["Si 8.891 5.180 1.292", "Si 6.658 3.880 1.297", "Si 6.667 1.262 1.337", "Si 4.386 5.180 1.337", "Si 8.881 7.799 1.338", "Si 11.163 3.877 1.338", "W 6.634 6.489 1.342", "W 8.914 2.570 1.342", "W 4.417 2.575 1.371", "W 11.132 6.484 1.373", "Si 2.140 1.250 1.395", "Si 13.414 7.812 1.402", "Si 7.747 7.135 3.615", "Si 10.026 3.219 3.615", "W 7.772 4.528 3.617", "Si 5.522 5.838 3.618", "Si 7.799 1.924 3.618", "W 3.259 4.530 3.624", "W 5.545 0.603 3.624", "Si 10.020 5.837 3.625", "Si 12.258 7.139 3.628", "Si 5.522 3.218 3.632", "W 1.031 0.605 3.635", "Si 3.294 1.922 3.637", "Si 8.881 5.174 5.882", "W 11.144 6.491 5.884", "Si 6.654 3.877 5.887", "Si 13.405 7.807 5.891", "Si 2.155 1.259 5.893", "W 8.916 2.565 5.894", "W 6.631 6.493 5.894", "W 4.403 2.567 5.901", "Si 4.376 5.171 5.901", "Si 6.654 1.257 5.901", "Si 11.178 3.876 5.904", "Si 8.887 7.812 5.904", "Si 12.250 7.135 8.117", "Si 10.036 5.846 8.124", "W 1.043 0.612 8.146", "W 7.759 4.520 8.148", "W 5.542 0.607 8.177", "W 3.261 4.526 8.177", "Si 10.041 3.218 8.181", "Si 7.754 7.148 8.181", "Si 7.789 1.915 8.182", "Si 5.509 5.834 8.182", "Si 5.517 3.215 8.222", "Si 3.284 1.916 8.226", "Si 13.373 7.788 10.213", "Si 8.915 5.193 10.234", "W 11.136 6.486 10.372", "W 6.637 6.487 10.394", "W 8.914 2.574 10.394", "W 4.400 2.566 10.452", "Si 6.677 3.891 10.512", "Si 8.907 7.775 10.518", "Si 11.156 3.912 10.518", "Si 2.094 1.223 10.538", "Si 6.708 1.197 10.543", "Si 4.350 5.248 10.543", "Ti 13.402 7.805 12.677", "Ti 8.874 5.169 12.703", "Ti 5.873 5.156 12.753", "Ti 7.380 2.567 12.753", "Ti 7.384 7.823 12.760", "Ti 10.445 2.563 12.760", "Ti 10.376 7.814 12.795", "Ti 11.915 5.170 12.795", "Ti 4.402 2.566 13.006", "N 8.918 1.693 13.901", "N 5.873 6.925 13.901", "N 8.880 6.928 13.906", "N 10.406 4.306 13.906", "N 11.896 6.928 13.908", "N 7.387 4.304 13.911", "N 5.927 1.683 13.967", "N 4.387 4.329 13.967", "N 2.883 1.683 13.974", "Ti 7.387 6.053 15.071", "Ti 8.907 3.440 15.071", "Ti 10.384 6.048 15.083", "Ti 1.405 0.823 15.119", "Ti 7.414 0.818 15.127", "Ti 4.370 6.049 15.127", "Ti 4.404 0.799 15.162", "Ti 5.916 3.448 15.162", "Ti 2.866 3.442 15.162", "N 8.888 5.178 16.326", "N 7.414 2.549 16.366", "N 13.389 7.797 16.366", "N 10.407 2.547 16.366", "N 7.351 7.797 16.366", "N 5.874 5.195 16.366", "N 10.397 7.797 16.367", "N 11.911 5.196 16.367", "N 4.400 2.566 16.406", "Ti 8.884 6.945 17.571", "Ti 7.373 4.296 17.571", "Ti 10.423 4.301 17.571", "Ti 8.919 1.694 17.605", "Ti 5.874 6.925 17.605", "Ti 11.883 6.921 17.614", "Ti 2.905 1.695 17.650", "Ti 5.902 1.691 17.662", "Ti 4.381 4.303 17.662", "N 10.405 6.061 18.758", "N 8.902 3.415 18.766", "N 7.362 6.061 18.766", "N 5.902 3.440 18.822", "N 1.393 0.815 18.825", "N 2.883 3.438 18.827", "N 4.409 0.815 18.827", "N 7.416 0.819 18.832", "N 4.371 6.050 18.832", "Ti 8.887 5.177 19.726", "Ti 10.403 2.574 19.937", "Ti 7.372 7.781 19.937", "Ti 10.364 7.771 19.973", "Ti 11.872 5.180 19.973", "Ti 7.415 2.587 19.980", "Ti 5.908 5.177 19.980", "Ti 4.415 2.574 20.029", "Ti 13.375 7.789 20.056", "Si 8.938 2.495 22.190", "Si 6.580 6.546 22.190", "Si 11.195 6.520 22.194", "Si 11.162 3.832 22.215", "Si 8.841 7.819 22.215", "Si 6.611 3.853 22.220", "W 8.888 5.178 22.281", "W 6.651 1.257 22.339", "W 4.374 5.169 22.339", "W 2.152 1.257 22.361", "Si 4.374 2.550 22.499", "Si 13.404 7.806 22.520"]}, "notes_on_the_results": {"doubts": ["For the parted cell our DFT code warned of lost_moment (in PBEsol) and unconfirmed_state (in r²SCAN, r²SCAN+rVV10, PBEsol and RPBE)."]}, "run_times": ["search for the interface's forms with the learned potentials PET-MAD-XS and PET-MAD, 3 runs (111 atoms): 492 to 1,016 s each on 16 vCPUs (AMD EPYC).", "r²SCAN relaxation of a bulk crystal, in our DFT code, 2 runs (6 to 8 atoms): 11 to 16 s each on 8 vCPUs (AMD EPYC).", "r²SCAN relaxation, in our DFT code, 10 runs (111 to 135 atoms): 10 to 41 s each on one H200.", "r²SCAN relaxation, in our DFT code, 2 runs (108 to 135 atoms): 11 to 16 s each on one H100.", "anneals by molecular dynamics, and relaxations with a learned potential, and not DFT, 2 runs (111 to 123 atoms): 327 to 452 s each on one shared H100.", "search for the second interface's translation with the learned potential PET-MAD (135 atoms): 76 s on 8 vCPUs (AMD EPYC).", "r²SCAN single point, in our DFT code, 4 runs (135 atoms): 42 to 183 s each on one H200.", "r²SCAN+rVV10 relaxation of a bulk crystal, in our DFT code (6 atoms): 18 s on 8 vCPUs (AMD EPYC).", "r²SCAN+rVV10 single point, in our DFT code, 3 runs (135 atoms): 35 to 99 s each on one H200.", "PBEsol relaxation of a bulk crystal, in our DFT code (6 atoms): 22 s on 8 vCPUs (AMD EPYC).", "PBEsol single point, in our DFT code, 3 runs (135 atoms): 21 to 52 s each on one H200.", "RPBE relaxation of a bulk crystal, in our DFT code (6 atoms): 16 s on 8 vCPUs (AMD EPYC).", "RPBE single point, in our DFT code, 3 runs (135 atoms): 21 to 58 s each on one H200."]}